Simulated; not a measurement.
{"subject": "Diffusion of S along the coincidence interface of Ir(111) with N-terminated WC-type TaN(0001)", "series": ["Solutes and the host's own atoms diffusing along the coincidence interface of Ir(111) with N-terminated WC-type TaN(0001), in which the moving element changes", "Diffusion of S along interfaces of Ir (fcc), in which the liner or cap changes"], "method": "Plane-wave PAW r²SCAN, at a cutoff of 570 eV, with no spin–orbit coupling, zero-point energy, tunnelling or entropy. The periodic cell has 184 sites and one defect, 10.9 Å from its images. Its size is fixed, as are the atoms at its second interface, 12.8 Å away through the Ir and 10.0 Å on the other side. The perfect crystal's cell has 108 sites, and meshes that are about as dense. A learned potential proposed the defect's forms and the hops between them, some of several atoms at once, from 4.5 Å into the Ir, where heights are negative, to 1.0 Å beyond the interface. The guest wasn't tried on the sites of the TaN or inside that, where it may lie lower. An optimiser of ours then relaxed on r²SCAN's forces the forms that might be lowest, and the forms and saddles of the lowest routes, aiming at 0.03 eV/Å, on 4 k-points and with a Gaussian smearing of 0.25 eV. Those runs had no spin. It passed by those of the host's hops that the potential, corrected by the case's DFT results, put about 0.3 eV or more under their route's top. For some lesser hop it found only a path that stays under the route's top, and no saddle. Hops in which atoms pass from site to site in a ring round the cell were left out. Each relaxed hop was traced from end to end, in steps that move no atom by more than about 1 Å, so a short one may have no points but its ends and its top. No frequencies were calculated. Each energy is a single point on 25 k-points, with a search for lower electronic states, extrapolated from a smearing of 0.15 eV. There the program solves a few k-points and interpolates to the rest, and the search's trials take a coarser mesh. The other methods are such single points on r²SCAN's deciding structures, on 25 k-points, scaled to their own volume of Ir: PBEsol (480 eV, lengths × 0.9959) and RPBE (480 eV, lengths × 1.011). Lengths, charges and moments are r²SCAN's. A route is a chain of hops that carries S on without end, at least partly along the named direction, and its migration barrier is its highest point over that defect's lowest form. A guest and its vacancy or extra atom travel together, within about half the cell's width, so routes on which they part are left out. Each activation energy counts from the lowest state in its own cell, so where the interface binds the mover it can have a higher one than the crystal and still carry more. An activation energy adds the cost of forming that defect from the lowest state of S in the same cell, with the host's atoms taken from or given to the perfect crystal.", "known_errors": "In random cases without a gap, a second search, twice as hard and on another potential, changed the easiest direction's value by 0.03 eV on average (2% of the mean value), and by over 0.1 eV in 4 of 32, and the other direction's by 0.02 eV on average (1% of the mean value), and by over 0.1 eV in 3 of 32. In tests, mostly of metals' grain boundaries, a new search in a cell of about twice the area changed the easiest direction's value by 0.15 eV on average (8% of the mean value), and by over 0.1 eV in 7 of 12, and the other direction's by 0.13 eV on average (6% of the mean value), and by over 0.1 eV in 3 of 11. One ordered boundary or interface at 0 K isn't a real one, which is more disordered and has many routes.", "lab_check": "This sort missed its lab check, of activation energies along wires' interfaces. Differences between liners or caps were off by 0.39 eV, or 128% of their measured size. Real liners and caps are often amorphous, and ours are crystals.", "clean_interface": {"method": "r²SCAN", "surface_cells_of_wire_and_partner": [16, 13], "angle_between_their_shortest_lattice_vectors_deg": 13.9, "wire_strain_percent": 0, "partner_principal_strains_percent": [2.7, 2.7], "wire_thickness_A": 12.8, "partner_thickness_A": 10.0, "wire_atoms_in_a_full_layer": 16, "wire_atoms_added_at_the_interface": -3, "wires_outer_layers": [{"atoms": 13, "spacing_from_the_partners_first_layer_A": 1.84}], "pairs_across_the_interface": {"Ir-N": {"shortest_A": 1.97, "within_2.54_A": {"pairs_per_nm2": 12.7, "mean_A": 1.99}}, "Ir-Ta": {"shortest_A": 3.02, "within_3.73_A": {"pairs_per_nm2": 28.3, "mean_A": 3.42}}}, "work_of_separation_J_m2": 2.95, "parted_face": "The faces keep the interface's own arrangement or number of atoms, so they aren't both perfect.", "work_of_adhesion_against_a_perfect_face_J_m2": 2.29, "work_of_parting_one_layer_within_the_wire_J_m2": 4.73, "found_by": "learned potentials' searches over translations and the number of the wire's atoms, with the lowest forms relaxed in r²SCAN. The orientation and termination were chosen, and the interface was kept sharp."}, "in_the_perfect_crystal": [{"defect": "S on a site", "searched": {"PET-MAD": {"starts": 5, "forms": 2}, "r²SCAN": {"forms": 2}}, "forms": [{"form": "A", "S": {"neighbours_A": {"Ir": [2.34, 2.34, 2.35, 2.35]}, "next_atom_beyond_those_A": 2.83, "Voronoi_volume_A3": 14.2, "from_the_nearest_Ir_site_A": 0.62, "Bader_charge_e": -0.19}, "over_the_lowest_form_eV": {"r²SCAN": 0.0}}, {"form": "B", "S": {"neighbours_A": {"Ir": [2.3, 2.31, 2.31]}, "next_atom_beyond_those_A": 2.79, "Voronoi_volume_A3": 14.3, "from_the_nearest_Ir_site_A": 0.58, "Bader_charge_e": -0.17}, "over_the_lowest_form_eV": {"r²SCAN": 0.07}}], "lowest_form_over_the_lowest_state_of_S_here_eV": {"r²SCAN": 0.0, "PBEsol": 0.0, "RPBE": 0.0}}, {"defect": "S in place of Ir, with one Ir vacancy", "searched": {"PET-MAD": {"starts": 20, "forms": 9, "paths": 128}, "r²SCAN": {"forms": 2, "paths": 5, "further_tops_looked_at": 1}}, "forms": [{"form": "A", "S": {"neighbours_A": {"Ir": [2.35, 2.35, 2.35, 2.35]}, "next_atom_beyond_those_A": 2.92, "Voronoi_volume_A3": 16.8, "from_the_nearest_Ir_site_A": 0.96, "Bader_charge_e": -0.24}, "emptiest_Ir_site_before_it_was_emptied": {"neighbours_A": {"Ir": [2.72, 2.72, 2.72, 2.72, 2.72, 2.72, 2.72, 2.72, 2.72, 2.72, 2.72, 2.72]}, "next_atom_beyond_those_A": 3.84, "Voronoi_volume_A3": 14.2}, "nearest_atom_to_that_site_now_A": 1.76, "S_to_that_A": 1.76, "over_the_lowest_form_eV": {"r²SCAN": 0.0}}, {"form": "B", "S": {"neighbours_A": {"Ir": [2.27, 2.27, 2.5, 2.5]}, "next_atom_beyond_those_A": 2.82, "Voronoi_volume_A3": 15.8, "from_the_nearest_Ir_site_A": 0.6, "Bader_charge_e": -0.19}, "emptiest_Ir_site_before_it_was_emptied": {"neighbours_A": {"Ir": [2.72, 2.72, 2.72, 2.72, 2.72, 2.72, 2.72, 2.72, 2.72, 2.72, 2.72, 2.72]}, "next_atom_beyond_those_A": 3.84, "Voronoi_volume_A3": 14.2}, "nearest_atom_to_that_site_now_A": 2.52, "S_to_that_A": 2.52, "over_the_lowest_form_eV": {"r²SCAN": 0.45}}], "lowest_form_over_the_lowest_state_of_S_here_eV": {"r²SCAN": 0.74, "PBEsol": 1.05, "RPBE": 0.8}, "main_hops": [{"hop": 1, "between_forms": ["B", "A"], "atoms_that_move_A": [["Ir", 2.68]], "Ir_at_the_top": {"neighbours_A": {"S": [2.28], "Ir": [2.53, 2.57, 2.59, 2.8, 2.84, 2.86]}, "next_atom_beyond_those_A": 3.28, "Voronoi_volume_A3": 17.6, "Bader_charge_e": 0.11}, "top_over_its_two_ends_eV": {"r²SCAN": [1.52, 1.97]}, "top_over_the_lowest_form_eV": {"r²SCAN": 1.97}}], "lowest_route_in_any_direction": {"hops_in_a_repeat": 7, "repeat_A": 2.72, "highest_hop": 1, "migration_barrier_eV": {"r²SCAN": 1.97, "PBEsol": 1.97, "RPBE": 1.83}}}, {"defect": "S as an interstitial, or on a site beside an interstitial Ir atom", "not_calculated": "The learned potential put this defect's forms, and any routes that it found, over 1 eV above another's."}], "at_the_interface": [{"defect": "S on a site", "searched": {"PET-MAD": {"starts": 45, "forms": 31}, "r²SCAN": {"forms": 3}}, "forms": [{"form": "A", "S": {"height_A": -0.82, "neighbours_A": {"N": [1.75]}, "next_atom_beyond_those_A": 2.31, "Voronoi_volume_A3": 17.0, "from_the_nearest_Ir_site_A": 0.62, "Bader_charge_e": 0.19}, "over_the_lowest_form_eV": {"r²SCAN": 0.0}}, {"form": "B", "S": {"height_A": -0.81, "neighbours_A": {"N": [1.75]}, "next_atom_beyond_those_A": 2.29, "Voronoi_volume_A3": 17.1, "from_the_nearest_Ir_site_A": 1.23, "Bader_charge_e": 0.2}, "over_the_lowest_form_eV": {"r²SCAN": 0.07}}], "lowest_form_over_the_lowest_state_of_S_here_eV": {"r²SCAN": 0.0, "PBEsol": 0.01, "RPBE": 0.0}}, {"defect": "S in place of Ir, with one Ir vacancy", "searched": {"PET-MAD": {"starts": 292, "forms": 411, "paths": 539}, "r²SCAN": {"forms": 35, "paths": 21, "further_tops_looked_at": 11}}, "forms": [{"form": "A", "S": {"height_A": -1.44, "neighbours_A": {"Ir": [2.25, 2.26, 2.28]}, "next_atom_beyond_those_A": 2.8, "Voronoi_volume_A3": 18.9, "from_the_nearest_Ir_site_A": 1.58, "Bader_charge_e": -0.11}, "emptiest_Ir_site_before_it_was_emptied": {"height_A": -0.92, "neighbours_A": {"N": [1.98]}, "next_atom_beyond_those_A": 2.57, "Voronoi_volume_A3": 14.3}, "nearest_atom_to_that_site_now_A": 1.71, "S_to_that_A": 1.71, "over_the_lowest_form_eV": {"r²SCAN": 0.0}}, {"form": "B", "S": {"height_A": -2.01, "neighbours_A": {"Ir": [2.22, 2.35, 2.36]}, "next_atom_beyond_those_A": 2.84, "Voronoi_volume_A3": 19.5, "from_the_nearest_Ir_site_A": 1.53, "Bader_charge_e": -0.24}, "emptiest_Ir_site_before_it_was_emptied": {"height_A": -3.03, "neighbours_A": {"Ir": [2.59, 2.64, 2.69, 2.69, 2.72, 2.72, 2.72, 2.74, 2.77, 2.77, 2.78]}, "next_atom_beyond_those_A": 3.71, "Voronoi_volume_A3": 15.1}, "nearest_atom_to_that_site_now_A": 1.89, "S_to_that_A": 1.89, "over_the_lowest_form_eV": {"r²SCAN": 0.9}}, {"form": "C", "S": {"height_A": -0.65, "neighbours_A": {"N": [1.68]}, "next_atom_beyond_those_A": 2.27, "Voronoi_volume_A3": 14.2, "from_the_nearest_Ir_site_A": 0.65, "Bader_charge_e": 0.4}, "emptiest_Ir_site_before_it_was_emptied": {"height_A": -0.88, "neighbours_A": {"N": [2.0]}, "next_atom_beyond_those_A": 2.62, "Voronoi_volume_A3": 15.0}, "nearest_atom_to_that_site_now_A": 2.09, "S_to_that_A": 2.89, "over_the_lowest_form_eV": {"r²SCAN": 1.42}}, {"form": "D", "S": {"height_A": -1.6, "neighbours_A": {"Ir": [2.21, 2.24, 2.31, 2.35]}, "next_atom_beyond_those_A": 2.98, "Voronoi_volume_A3": 17.7, "from_the_nearest_Ir_site_A": 1.87, "Bader_charge_e": -0.22}, "emptiest_Ir_site_before_it_was_emptied": {"height_A": -3.06, "neighbours_A": {"Ir": [2.57, 2.68, 2.69, 2.69, 2.7, 2.7, 2.74, 2.74, 2.74, 2.76, 2.82]}, "next_atom_beyond_those_A": 3.72, "Voronoi_volume_A3": 15.3}, "nearest_atom_to_that_site_now_A": 2.47, "S_to_that_A": 2.66, "over_the_lowest_form_eV": {"r²SCAN": 1.52}}, {"form": "E", "S": {"height_A": -1.4, "neighbours_A": {"Ir": [2.18, 2.21, 2.31, 2.32, 2.34], "N": [2.63]}, "next_atom_beyond_those_A": 3.16, "Voronoi_volume_A3": 14.0, "from_the_nearest_Ir_site_A": 1.4, "Bader_charge_e": -0.18}, "emptiest_Ir_site_before_it_was_emptied": {"height_A": -0.88, "neighbours_A": {"N": [2.0]}, "next_atom_beyond_those_A": 2.62, "Voronoi_volume_A3": 15.0}, "nearest_atom_to_that_site_now_A": 2.1, "S_to_that_A": 2.95, "over_the_lowest_form_eV": {"r²SCAN": 2.2}}], "lowest_form_over_the_lowest_state_of_S_here_eV": {"r²SCAN": 0.61, "PBEsol": 0.95, "RPBE": 0.24}, "main_hops": [{"hop": 1, "between_forms": ["E", "C"], "atoms_that_move_A": [["S", 1.08]], "S_at_the_top": {"height_A": -1.4, "neighbours_A": {"Ir": [2.18, 2.21, 2.31, 2.32, 2.34], "N": [2.63]}, "next_atom_beyond_those_A": 3.16, "Voronoi_volume_A3": 14.0, "Bader_charge_e": -0.18}, "top": "Its higher end, as no barrier was found between the two.", "top_over_its_two_ends_eV": {"r²SCAN": [0.0, 0.78]}, "top_over_the_lowest_form_eV": {"r²SCAN": 2.2}}, {"hop": 2, "between_forms": ["B", "D"], "atoms_that_move_A": [["Ir", 2.71]], "Ir_at_the_top": {"height_A": -3.13, "neighbours_A": {"S": [2.19], "Ir": [2.48, 2.49, 2.7, 2.72]}, "next_atom_beyond_those_A": 2.97, "Voronoi_volume_A3": 17.4, "Bader_charge_e": 0.12}, "top_over_its_two_ends_eV": {"r²SCAN": [1.61, 1.0]}, "top_over_the_lowest_form_eV": {"r²SCAN": 2.52}}], "lowest_route_along_[-101]": {"hops_in_a_repeat": 28, "repeat_A": {"[-101]": 5.44, "[1-21]": 9.42}, "highest_hop": 2, "migration_barrier_eV": {"r²SCAN": 2.52, "PBEsol": 2.62, "RPBE": 2.76}}, "lowest_route_along_[1-21]": {"hops_in_a_repeat": 28, "repeat_A": {"[-101]": 5.44, "[1-21]": 9.42}, "highest_hop": 2, "migration_barrier_eV": {"r²SCAN": 2.52, "PBEsol": 2.62, "RPBE": 2.76}}}, {"defect": "S as an interstitial, or on a site beside an interstitial Ir atom", "searched": {"PET-MAD": {"starts": 341, "forms": 199, "paths": 757}, "r²SCAN": {"forms": 19, "paths": 11, "further_tops_looked_at": 11}}, "forms": [{"form": "A", "S": {"height_A": -1.41, "neighbours_A": {"Ir": [2.27, 2.37, 2.42, 2.46, 2.53, 2.89], "N": [2.77]}, "next_atom_beyond_those_A": 3.03, "Voronoi_volume_A3": 14.7, "from_the_nearest_Ir_site_A": 2.16, "Bader_charge_e": -0.24}, "over_the_lowest_form_eV": {"r²SCAN": 0.0}}, {"form": "B", "S": {"height_A": -1.41, "neighbours_A": {"Ir": [2.32, 2.34, 2.45, 2.47, 2.57, 2.77], "N": [2.81]}, "next_atom_beyond_those_A": 2.97, "Voronoi_volume_A3": 15.2, "from_the_nearest_Ir_site_A": 2.17, "Bader_charge_e": -0.26}, "host_atoms_well_off_their_sites": 1, "over_the_lowest_form_eV": {"r²SCAN": 0.1}}, {"form": "C", "S": {"height_A": -1.37, "neighbours_A": {"Ir": [2.29, 2.33, 2.42, 2.46, 2.54, 2.58], "N": [2.78]}, "next_atom_beyond_those_A": 2.95, "Voronoi_volume_A3": 14.0, "from_the_nearest_Ir_site_A": 2.2, "Bader_charge_e": -0.24}, "host_atoms_well_off_their_sites": 1, "over_the_lowest_form_eV": {"r²SCAN": 0.11}}, {"form": "D", "S": {"height_A": -1.22, "neighbours_A": {"Ir": [2.2, 2.31, 2.32, 2.44, 2.73], "N": [2.64, 2.75]}, "next_atom_beyond_those_A": 2.9, "Voronoi_volume_A3": 14.6, "from_the_nearest_Ir_site_A": 0.9, "Bader_charge_e": -0.18}, "Ir_atom_farthest_off_a_site": {"height_A": -0.87, "neighbours_A": {"N": [2.02]}, "next_atom_beyond_those_A": 2.44, "Voronoi_volume_A3": 14.2, "from_the_nearest_Ir_site_A": 1.95}, "S_to_that_A": 2.44, "host_atoms_well_off_their_sites": 1, "over_the_lowest_form_eV": {"r²SCAN": 0.42}}, {"form": "E", "S": {"height_A": -1.33, "neighbours_A": {"Ir": [2.3, 2.4, 2.41, 2.45, 2.54, 2.67, 3.03], "N": [2.71, 2.98, 3.01]}, "next_atom_beyond_those_A": 3.37, "Voronoi_volume_A3": 14.6, "from_the_nearest_Ir_site_A": 0.7, "Bader_charge_e": -0.24}, "Ir_atom_farthest_off_a_site": {"height_A": -0.89, "neighbours_A": {"N": [2.01]}, "next_atom_beyond_those_A": 2.54, "Voronoi_volume_A3": 15.0, "from_the_nearest_Ir_site_A": 2.04}, "S_to_that_A": 2.54, "host_atoms_well_off_their_sites": 3, "over_the_lowest_form_eV": {"r²SCAN": 0.62}}], "lowest_form_over_the_lowest_state_of_S_here_eV": {"r²SCAN": 0.11, "PBEsol": 0.0, "RPBE": 0.16}, "main_hops": [{"hop": 1, "between_forms": ["one that isn't listed", "one that isn't listed"], "atoms_that_move_A": [["Ir", 2.01]], "Ir_at_the_top": {"height_A": -0.94, "neighbours_A": {"N": [1.95]}, "next_atom_beyond_those_A": 2.42, "Voronoi_volume_A3": 16.1, "Bader_charge_e": 0.35}, "top_over_the_lowest_form_eV": {"r²SCAN": 1.53}}, {"hop": 2, "between_forms": ["E", "D"], "atoms_that_move_A": [["S", 3.02], ["Ir", 1.83], ["Ir", 1.74]], "S_at_the_top": {"height_A": -1.2, "neighbours_A": {"Ir": [2.18, 2.19, 2.22, 2.27]}, "next_atom_beyond_those_A": 2.67, "Voronoi_volume_A3": 13.7, "Bader_charge_e": -0.19}, "top_over_its_two_ends_eV": {"r²SCAN": [0.96, 1.16]}, "top_over_the_lowest_form_eV": {"r²SCAN": 1.58}}], "lowest_route_along_[-101]": {"hops_in_a_repeat": 13, "repeat_A": {"[-101]": 5.44, "[1-21]": 9.42}, "highest_hop": 2, "migration_barrier_eV": {"r²SCAN": 1.58, "PBEsol": 1.9, "RPBE": 1.43}}, "lowest_route_along_[1-21]": {"hops_in_a_repeat": 13, "repeat_A": {"[-101]": 5.44, "[1-21]": 9.42}, "highest_hop": 2, "migration_barrier_eV": {"r²SCAN": 1.58, "PBEsol": 1.9, "RPBE": 1.43}}}], "result": {"in the perfect crystal": {"carried_in_r²SCAN_by": "S in place of Ir, with one Ir vacancy", "activation_energy_eV": {"r²SCAN": 2.72, "PBEsol": 3.02, "RPBE": 2.62}}, "along [-101]": {"carried_in_r²SCAN_by": "S as an interstitial, or on a site beside an interstitial Ir atom", "activation_energy_eV": {"r²SCAN": 1.7, "PBEsol": 1.9, "RPBE": 1.6}}, "along [1-21]": {"carried_in_r²SCAN_by": "S as an interstitial, or on a site beside an interstitial Ir atom", "activation_energy_eV": {"r²SCAN": 1.7, "PBEsol": 1.9, "RPBE": 1.6}}, "segregation_energy_eV_negative_if_bound": {"r²SCAN": -2.5, "PBEsol": -2.48, "RPBE": -2.28}, "easiest_top_over_the_lowest_state_in_the_perfect_crystal_eV": {"r²SCAN": -0.8, "PBEsol": -0.58, "RPBE": -0.68}, "easiest_direction_less_the_perfect_crystal_eV": {"r²SCAN": -1.02, "PBEsol": -1.12, "RPBE": -1.03}, "agreement": "The methods agree on the sign. In r²SCAN, PBEsol and RPBE the activation energy is lower along the interface. They span 0.10 eV, or 9% of the largest.", "with_the_segregation_energy_counted": {"about": "That difference plus the segregation energy is the change in the activation energy of the flux of S, while it's dilute and in equilibrium with the perfect crystal. A strongly bound one soon fills its sites, and then gains less.", "easiest_direction_less_the_perfect_crystal_eV": {"r²SCAN": -3.51, "PBEsol": -3.6, "RPBE": -3.31}, "agreement": "The methods agree on the sign. In r²SCAN, PBEsol and RPBE that flux has a lower activation energy along the interface. They span 0.29 eV, or 8% of the largest."}, "log10_rates": {"about": "The common logarithm of (kT/h) exp(−E/kT), per second, with that activation energy as E. The prefactor is assumed, and entropies and correlation are left out, so it may be off by a few powers of ten.", "at_100_C": {"easiest direction": {"r²SCAN": -10.1, "PBEsol": -12.8, "RPBE": -8.7, "spread": 4.1}, "perfect crystal": {"r²SCAN": -23.8, "PBEsol": -27.9, "RPBE": -22.5, "spread": 5.4}}, "at_400_C": {"easiest direction": {"r²SCAN": 0.4, "PBEsol": -1.1, "RPBE": 1.2, "spread": 2.3}, "perfect crystal": {"r²SCAN": -7.2, "PBEsol": -9.5, "RPBE": -6.5, "spread": 3.0}}}}, "structures": {"of": "S as an interstitial, or on a site beside an interstitial Ir atom, at the interface, relaxed in r²SCAN", "cell_A": [[10.8748, 0.0, 0.0], [-5.4374, 9.4178, 0.0], [-0.4424, 0.3898, 22.8331]], "interface_at_z_A": 11.42, "symbols": "Ta Ta Ta Ta Ta Ta Ta Ta Ta Ta Ta Ta Ta N N N N N N N N N N N N N Ir Ir Ir Ir Ir Ir Ir Ir Ir Ir Ir Ir Ir Ir Ir Ir N N N N N N N N N N N N N Ta Ta Ta Ta Ta Ta Ta Ta Ta Ta Ta Ta Ta N N N N N N N N N N N N N Ta Ta Ta Ta Ta Ta Ta Ta Ta Ta Ta Ta Ta N N N N N N N N N N N N N Ir Ir Ir Ir Ir Ir Ir Ir Ir Ir Ir Ir Ir Ir Ir Ir Ir Ir Ir Ir Ir Ir Ir Ir Ir Ir Ir Ir Ir Ir Ir Ir Ir Ir Ir Ir Ir Ir Ir Ir Ir Ir Ir Ir Ir Ir Ir Ir Ir Ir Ir Ir Ir Ir Ir Ir Ir Ir Ir Ir Ir Ir Ir Ir Ir Ir Ir Ir Ir Ir Ir Ir Ir Ir Ir Ir Ir S", "lowest_form_A": [[4.24, 8.22, 19.28], [6.31, 6.03, 19.2], [-3.7, 8.93, 19.24], [8.37, 3.82, 19.23], [-1.63, 6.71, 19.24], [-0.82, 9.67, 19.27], [-0.36, 1.66, 19.29], [0.43, 4.55, 19.25], [1.27, 7.48, 19.29], [7.55, 0.94, 19.28], [2.52, 2.43, 19.24], [3.36, 5.34, 19.24], [5.44, 3.14, 19.21], [6.0, 7.68, 20.37], [-2.93, 5.48, 20.34], [-2.02, 8.35, 20.38], [-0.93, 3.29, 20.42], [-0.01, 6.17, 20.42], [0.79, 9.21, 20.48], [1.41, 1.15, 20.45], [2.12, 4.19, 20.41], [3.01, 7.04, 20.4], [9.27, 0.47, 20.51], [4.17, 2.06, 20.4], [5.05, 4.89, 20.34], [7.04, 2.67, 20.37], [-0.43, 0.52, 22.31], [-1.57, 2.99, 22.34], [-3.02, 5.28, 22.33], [-4.5, 7.58, 22.34], [2.23, 0.54, 22.32], [1.05, 2.86, 22.46], [-0.28, 5.34, 22.25], [-1.76, 7.7, 22.26], [5.24, 0.46, 22.2], [3.84, 2.7, 22.31], [2.41, 5.04, 22.28], [1.03, 7.58, 22.39], [7.89, 0.48, 22.34], [6.6, 2.84, 22.31], [5.12, 5.13, 22.32], [3.67, 7.46, 22.26], [5.86, 7.78, 12.42], [-2.94, 5.52, 12.35], [-2.13, 8.39, 12.37], [-0.71, 3.32, 12.39], [-0.04, 6.26, 12.33], [0.89, 9.19, 12.29], [1.29, 1.15, 12.43], [2.15, 4.05, 12.34], [2.93, 7.1, 12.36], [9.3, 0.51, 12.43], [4.26, 1.92, 12.31], [5.02, 4.8, 12.32], [7.14, 2.67, 12.3], [4.18, 8.2, 13.54], [6.27, 6.02, 13.48], [-3.72, 8.91, 13.54], [8.41, 3.84, 13.49], [-1.65, 6.72, 13.49], [-0.8, 9.64, 13.46], [-0.38, 1.69, 13.56], [0.47, 4.6, 13.49], [1.24, 7.48, 13.47], [7.55, 0.97, 13.49], [2.57, 2.4, 13.49], [3.36, 5.33, 13.46], [5.48, 3.13, 13.48], [5.88, 7.71, 15.0], [-2.9, 5.52, 14.96], [-2.06, 8.44, 14.98], [-0.81, 3.36, 15.0], [0.02, 6.26, 14.98], [0.85, 9.17, 14.96], [1.3, 1.2, 15.01], [2.13, 4.11, 14.97], [2.94, 7.0, 14.98], [9.22, 0.48, 15.01], [4.21, 1.92, 14.96], [5.04, 4.83, 14.95], [7.14, 2.64, 14.96], [4.2, 8.2, 16.4], [6.3, 6.02, 16.36], [-3.73, 8.92, 16.39], [8.39, 3.84, 16.37], [-1.64, 6.75, 16.37], [-0.81, 9.65, 16.37], [-0.39, 1.68, 16.41], [0.44, 4.58, 16.37], [1.28, 7.48, 16.38], [7.55, 0.95, 16.39], [2.54, 2.41, 16.38], [3.37, 5.31, 16.36], [5.46, 3.13, 16.35], [5.89, 7.72, 17.76], [-2.9, 5.53, 17.74], [-2.05, 8.45, 17.76], [-0.81, 3.36, 17.78], [0.03, 6.27, 17.78], [0.86, 9.17, 17.81], [1.29, 1.2, 17.78], [2.1, 4.11, 17.76], [2.94, 7.0, 17.78], [9.23, 0.47, 17.82], [4.21, 1.93, 17.76], [5.03, 4.83, 17.74], [7.13, 2.62, 17.76], [-4.0, 8.74, 1.68], [0.12, 1.7, 1.71], [-1.23, 4.09, 1.68], [-2.61, 6.41, 1.66], [-1.25, 8.76, 1.63], [2.86, 1.65, 1.7], [1.48, 4.05, 1.7], [0.1, 6.41, 1.67], [1.5, 8.75, 1.67], [5.6, 1.66, 1.65], [4.22, 3.99, 1.66], [2.84, 6.35, 1.66], [4.2, 8.73, 1.68], [8.31, 1.71, 1.67], [6.94, 4.04, 1.65], [5.53, 6.36, 1.66], [-2.6, 7.97, 3.86], [1.48, 0.9, 3.9], [0.12, 3.27, 3.9], [-1.25, 5.62, 3.9], [0.14, 7.97, 3.9], [4.21, 0.89, 3.87], [2.85, 3.23, 3.88], [1.49, 5.59, 3.89], [2.85, 7.95, 3.87], [6.93, 0.89, 3.88], [5.57, 3.24, 3.88], [4.2, 5.58, 3.88], [5.55, 7.95, 3.88], [9.63, 0.9, 3.9], [8.27, 3.26, 3.88], [6.91, 5.6, 3.87], [-1.25, 7.2, 6.07], [2.84, 0.12, 6.09], [1.47, 2.47, 6.12], [0.11, 4.83, 6.1], [1.49, 7.18, 6.08], [5.57, 0.11, 6.11], [4.2, 2.46, 6.11], [2.84, 4.81, 6.11], [4.22, 7.16, 6.07], [2.84, 9.52, 6.1], [6.92, 2.47, 6.11], [5.56, 4.8, 6.11], [-3.94, 7.18, 6.08], [0.12, 0.11, 6.08], [-1.25, 2.48, 6.12], [-2.6, 4.82, 6.11], [-1.2, 8.8, 8.31], [2.83, 1.72, 8.33], [1.42, 4.02, 8.37], [2.91, 6.34, 8.26], [1.49, 8.72, 8.34], [5.57, 1.68, 8.35], [4.21, 3.99, 8.35], [5.6, 6.35, 8.31], [4.21, 8.69, 8.29], [8.23, 1.66, 8.33], [6.9, 4.02, 8.33], [-2.55, 6.44, 8.32], [-3.94, 8.77, 8.29], [0.06, 1.67, 8.31], [-1.3, 4.07, 8.37], [-1.0, 5.9, 10.57], [-2.52, 8.09, 10.44], [4.19, 1.09, 10.5], [2.68, 3.29, 10.56], [4.48, 5.38, 10.52], [2.94, 7.75, 10.45], [6.86, 0.63, 10.56], [7.98, 3.09, 10.53], [5.64, 7.9, 10.45], [9.56, 0.75, 10.47], [7.15, 5.64, 10.52], [1.41, 0.93, 10.46], [-0.16, 3.19, 10.5], [0.09, 6.48, 8.26], [1.38, 5.81, 10.0]], "top_of_the_easiest_route_A": [[4.24, 8.22, 19.28], [6.31, 6.03, 19.2], [-3.7, 8.93, 19.24], [8.37, 3.82, 19.23], [-1.63, 6.71, 19.24], [-0.82, 9.67, 19.27], [-0.36, 1.66, 19.29], [0.43, 4.55, 19.25], [1.27, 7.48, 19.29], [7.55, 0.94, 19.28], [2.52, 2.43, 19.24], [3.36, 5.34, 19.24], [5.44, 3.14, 19.21], [6.0, 7.68, 20.37], [-2.93, 5.48, 20.34], [-2.02, 8.35, 20.38], [-0.93, 3.29, 20.42], [-0.01, 6.17, 20.42], [0.79, 9.21, 20.48], [1.41, 1.15, 20.45], [2.12, 4.19, 20.41], [3.01, 7.04, 20.4], [9.27, 0.47, 20.51], [4.17, 2.06, 20.4], [5.05, 4.89, 20.34], [7.04, 2.67, 20.37], [-0.43, 0.52, 22.31], [-1.57, 2.99, 22.34], [-3.02, 5.28, 22.33], [-4.5, 7.58, 22.34], [2.23, 0.54, 22.32], [1.05, 2.86, 22.46], [-0.28, 5.34, 22.25], [-1.76, 7.7, 22.26], [5.24, 0.46, 22.2], [3.84, 2.7, 22.31], [2.41, 5.04, 22.28], [1.03, 7.58, 22.39], [7.89, 0.48, 22.34], [6.6, 2.84, 22.31], [5.12, 5.13, 22.32], [3.67, 7.46, 22.26], [5.85, 7.74, 12.42], [-2.94, 5.51, 12.36], [-2.16, 8.33, 12.42], [-0.72, 3.28, 12.38], [-0.02, 6.18, 12.32], [0.82, 9.1, 12.42], [1.3, 1.13, 12.43], [2.17, 4.01, 12.33], [2.89, 6.92, 12.43], [9.27, 0.48, 12.41], [4.25, 1.83, 12.32], [5.06, 4.67, 12.38], [7.2, 2.58, 12.25], [4.17, 8.15, 13.54], [6.26, 5.96, 13.49], [-3.75, 8.87, 13.55], [8.4, 3.78, 13.48], [-1.66, 6.66, 13.52], [-0.83, 9.57, 13.52], [-0.39, 1.63, 13.55], [0.47, 4.53, 13.48], [1.24, 7.42, 13.52], [7.55, 0.89, 13.52], [2.58, 2.34, 13.49], [3.38, 5.24, 13.5], [5.52, 3.03, 13.48], [5.87, 7.68, 15.0], [-2.91, 5.48, 14.97], [-2.07, 8.39, 15.01], [-0.81, 3.32, 14.99], [0.02, 6.21, 14.99], [0.84, 9.12, 15.02], [1.29, 1.16, 15.02], [2.13, 4.06, 14.97], [2.94, 6.95, 15.01], [9.22, 0.43, 15.02], [4.21, 1.87, 14.98], [5.05, 4.78, 14.98], [7.15, 2.6, 14.96], [4.2, 8.17, 16.4], [6.3, 5.99, 16.36], [-3.74, 8.9, 16.39], [8.39, 3.81, 16.37], [-1.65, 6.71, 16.38], [-0.81, 9.62, 16.39], [-0.39, 1.65, 16.41], [0.44, 4.54, 16.37], [1.27, 7.44, 16.4], [7.55, 0.92, 16.4], [2.54, 2.38, 16.38], [3.37, 5.28, 16.37], [5.46, 3.1, 16.36], [5.88, 7.7, 17.77], [-2.9, 5.51, 17.74], [-2.05, 8.43, 17.77], [-0.81, 3.34, 17.78], [0.03, 6.24, 17.78], [0.86, 9.15, 17.82], [1.29, 1.18, 17.78], [2.1, 4.08, 17.76], [2.94, 6.98, 17.79], [9.23, 0.45, 17.82], [4.2, 1.91, 17.77], [5.03, 4.81, 17.74], [7.13, 2.61, 17.76], [-4.0, 8.76, 1.67], [0.12, 1.72, 1.7], [-1.23, 4.12, 1.67], [-2.61, 6.44, 1.65], [-1.25, 8.78, 1.63], [2.86, 1.68, 1.7], [1.49, 4.08, 1.68], [0.1, 6.44, 1.66], [1.5, 8.77, 1.67], [5.6, 1.68, 1.65], [4.22, 4.02, 1.66], [2.84, 6.38, 1.66], [4.2, 8.76, 1.68], [8.32, 1.73, 1.67], [6.93, 4.06, 1.64], [5.53, 6.38, 1.66], [-2.59, 8.0, 3.87], [1.47, 0.94, 3.89], [0.11, 3.31, 3.89], [-1.25, 5.66, 3.88], [0.14, 8.01, 3.87], [4.21, 0.93, 3.84], [2.85, 3.27, 3.86], [1.48, 5.64, 3.88], [2.86, 8.0, 3.86], [6.93, 0.94, 3.86], [5.57, 3.28, 3.86], [4.21, 5.63, 3.87], [5.55, 7.99, 3.88], [9.64, 0.95, 3.88], [8.28, 3.3, 3.86], [6.91, 5.64, 3.87], [-1.23, 7.25, 6.08], [2.85, 0.18, 6.07], [1.48, 2.53, 6.08], [0.13, 4.9, 6.09], [1.49, 7.23, 6.06], [5.56, 0.18, 6.05], [4.2, 2.52, 6.06], [2.84, 4.86, 6.08], [4.22, 7.21, 6.09], [2.86, 9.58, 6.07], [6.92, 2.53, 6.1], [5.57, 4.86, 6.11], [-3.94, 7.23, 6.08], [0.13, 0.17, 6.09], [-1.24, 2.54, 6.1], [-2.6, 4.89, 6.11], [0.16, 6.49, 8.27], [-1.19, 8.88, 8.3], [2.82, 1.79, 8.29], [1.43, 4.13, 8.32], [2.79, 6.42, 8.23], [1.51, 8.86, 8.18], [5.55, 1.78, 8.26], [4.15, 4.07, 8.3], [5.59, 6.39, 8.33], [4.27, 8.75, 8.28], [8.27, 1.81, 8.28], [6.91, 4.08, 8.36], [-2.53, 6.51, 8.3], [-3.92, 8.82, 8.28], [0.09, 1.78, 8.29], [-1.26, 4.16, 8.34], [-0.89, 6.0, 10.52], [-2.49, 8.15, 10.46], [4.15, 1.18, 10.46], [2.64, 3.4, 10.49], [4.71, 5.09, 10.54], [3.29, 7.2, 10.57], [5.66, -0.94, 10.62], [8.05, 3.19, 10.55], [5.72, 8.0, 10.46], [9.62, 0.96, 10.46], [7.24, 5.7, 10.52], [1.41, 1.01, 10.44], [-0.09, 3.38, 10.5], [2.31, 9.11, 10.21]]}, "run_times": ["search for forms and paths on the learned potential PET-MAD, 30 runs (107 to 185 atoms): 3 to 2,212 s each on 8 vCPUs (AMD EPYC, Intel Xeon).", "search for forms and paths on the learned potential PET-MAD, 2 runs (183 to 185 atoms): 9,461 to 12,582 s each on 16 vCPUs (AMD EPYC, Intel Xeon).", "force constants on the learned potential PET-MAD, from which DFT's optimiser starts, 27 runs (183 to 185 atoms): 55 to 413 s each on 8 vCPUs (AMD EPYC, Intel Xeon).", "r²SCAN relaxations of forms, paths and saddles in the DFT code, 33 runs (183 to 185 atoms): 14 to 241 s each on one H100.", "r²SCAN single point, with a search for lower electronic states, in the DFT code, 17 runs (108 to 185 atoms): 40 to 93 s each on one H100.", "PBEsol stresses of the perfect crystal, for its lattice, in the DFT code (1 atoms): 5 s on 16 vCPUs (AMD EPYC).", "PBEsol single point, with a search for lower electronic states, in the DFT code, 9 runs (107 to 185 atoms): 21 to 52 s each on one H100.", "RPBE stresses of the perfect crystal, for its lattice, in the DFT code (1 atoms): 5 s on 16 vCPUs (AMD EPYC).", "RPBE single point, with a search for lower electronic states, in the DFT code, 9 runs (107 to 185 atoms): 22 to 49 s each on one H100.", "r²SCAN single point, with a search for lower electronic states, in the DFT code, 2 runs (108 to 184 atoms): 49 to 62 s each on one H200.", "PBEsol single point, with a search for lower electronic states, in the DFT code, 2 runs (108 to 184 atoms): 20 to 35 s each on one H200.", "RPBE single point, with a search for lower electronic states, in the DFT code, 2 runs (108 to 184 atoms): 27 to 34 s each on one H200.", "r²SCAN relaxations of forms, paths and saddles in the DFT code, 10 runs (107 to 108 atoms): 375 to 4,251 s each on 8 vCPUs (AMD EPYC, Intel Xeon).", "r²SCAN single point, with a search for lower electronic states, in the DFT code, 3 runs (107 atoms): 384 to 700 s each on 16 vCPUs (AMD EPYC, AMD EPYC 9755)."]}